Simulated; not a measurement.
{"property": "cleavage with guests", "host": "RuAl", "host_structure": "B2", "plane": "(1 1 0)", "guest": "Sc on Al sites", "coverage": "1.99 per nm², which is 1 in 4 of the plane's own cells", "series": ["The cleavage of B2 RuAl on (1 1 0), with guests on Al sites, 1 in 4 cells", "The cleavage of B2 RuAl on (1 1 0), with Sc on Al sites"], "definition": "The guests lie in an ordered sheet at the cut. The work of separation is the energy to part the crystal at a cut, per unit area, and so is the sum of the two new faces' energies. The rigid one moves the two sides apart with no atom relaxed, and the traction is its slope with the opening. The relaxed work's change for each guest is the guest's energy on the new face less that in the crystal, which is the segregation energy in Rice and Wang's theory of embrittlement. A negative one weakens the crystal. The number of guests is fixed, as in a fast fracture, and every cell is neutral. The relaxed work takes them from their lowest form in the crystal to their lowest on a face, and the rigid one parts the crystal as it has relaxed around them. The rigid values are those of one cut. The cut one layer further along, or one that leaves the guests on the other half, can be weaker. Other defects of the same atoms in the crystal, such as an interstitial guest beside a vacancy, weren't searched, and may be lower. The z axis is the plane's normal, so a slab's upper face is (1 1 0).", "method": "r²SCAN in VASP 6.6.1 (a patched build), on 56 sites that are 14.8 Å thick, in a cell of 7.30 × 7.30 Å at 71°, with about 12.5 Å of vacuum once they're apart. The learned potential PET-MAD ranked the plane's cuts, of which r²SCAN's lowest was taken, and searched the clean faces for a reconstruction in this cell. It then relaxed the guest from the faces' outermost Al sites, and from each sort of Al site in the crystal, in 22 relaxations. r²SCAN relaxed the lowest forms, and every value and structure here is DFT's. In the crystal the plane's lattice and the cell's lean were held, and its height relaxed on the coarser mesh, so the traction at no opening isn't quite zero. Moments were tried with the guest in the crystal. In the guest's relaxations, the host's own atoms were given moments only on a face whose clean form has some. Proposed forms in which a layer peels off were left out, since in a metastable crystal they begin another phase. So were clean faces on which the search's heat or hard shakes had put an atom on another element's site, or sunk one metal below another, which takes diffusion. The slab's middle, with 8 of its atoms, was held as in the crystal. The rest was relaxed on 12 k-points, and the energy is on 32 k-points, with Methfessel–Paxton smearing of 0.2 eV and, where its faces differ, a dipole correction. A relaxation had that only if the slab has a gap and its two vacuum levels differ by over 1 eV. The closed cell has the same points in the plane, and its cut was opened by lengthening its third vector, with fewer points along that as it opens, which can move the curve's tail by up to 3% of the work. All values are from plane waves to 600 eV and the PAW datasets Ru_sv_GW, Al and Sc_sv_GW. Stresses were corrected for the basis's Pulay stress. Moments, parallel on each face, were tried on any d elements among the atoms that lose bonds. A magnetic state is given if it's over 4 meV lower, so where moments are just setting in, a traction can be too high by a few per cent of the peak. PBEsol, RPBE and r²SCAN+rVV10 repeated the key energies, and the traction at r²SCAN's peak, as single points on its structures, strained to their own lattices, but for r²SCAN+rVV10, which is on r²SCAN's. The other functionals had the starting moments of r²SCAN's magnetic states, and tried no others. Bader's charges are from critic2. Neighbours are listed out to 3.15 Å, or to 1.22 times the nearest one's distance if that is more, and gaps are those on the k-mesh. There is no spin–orbit coupling, zero-point motion or temperature.", "known_errors": "Values of this sort haven't been checked against measurements. In a few tests, a finer k-mesh, a thicker slab or single points in a second code, our DFT code, moved a guest's change in the relaxed work by about 0.01 eV, or under 1% of its cell's work. A harder search of 9 random cases moved none by over 0.01 eV. Those forms are included, but a face, or a guest on a site, may have a lower one too. The changes in the rigid work and the traction depend far more on the guest's form, and on how it lies to the cut: with N in AlN, two equally low forms give the first as 0.0 and −1.0 eV. ", "doubts": ["Some of these results are doubtful; see the notes after them."], "change_in_the_relaxed_work_eV_per_guest": {"r2SCAN": -0.53, "PBEsol": -0.51, "RPBE": -0.48, "r2SCAN+rVV10": -0.52}, "agreement_on_that_change": "The methods agree on the sign. They span 0.05 eV, or 10% of their mean size.", "change_in_the_relaxed_work_percent": {"r2SCAN": -3.5, "PBEsol": -3.2, "RPBE": -3.6, "r2SCAN+rVV10": -3.1}, "change_in_the_rigid_work_eV_per_guest": {"r2SCAN": -0.36, "PBEsol": -0.35, "RPBE": -0.32, "r2SCAN+rVV10": -0.35}, "change_in_the_peak_traction_percent": {"r2SCAN": -4.8, "PBEsol": -3.0, "RPBE": -3.5, "r2SCAN+rVV10": -4.4}, "agreement_on_the_traction's_change": "The methods agree on the sign. They span 1.8 percentage points, or 46% of their mean size.", "relaxed_work_of_separation_J_per_m2": {"with_guests": {"r2SCAN": 4.7, "PBEsol": 4.9, "RPBE": 3.97, "r2SCAN+rVV10": 5.27}, "clean": {"r2SCAN": 4.87, "PBEsol": 5.06, "RPBE": 4.12, "r2SCAN+rVV10": 5.44}}, "peak_traction_GPa": {"with_guests": {"r2SCAN": 33.6, "PBEsol": 33.8, "RPBE": 29.0, "r2SCAN+rVV10": 35.0}, "clean": {"r2SCAN": 35.3, "PBEsol": 34.9, "RPBE": 30.1, "r2SCAN+rVV10": 36.6}}, "cut": {"bonds_broken_in_the_cell": "16 Ru–Al of 2.58 Å, 8 Ru–Ru of 2.98 Å, 8 Al–Al of 2.98 Å", "outermost_atoms": "4 Ru + 4 Al on both faces", "gap_between_its_atomic_planes_ang": 2.11}, "perfect_crystal_r2SCAN": {"space_group": "Pm-3m (221)", "conventional_cell_to_which_the_indices_refer": {"a_ang": 2.981}, "atoms": [{"element": "Ru", "neighbours_ang": "8 Al at 2.582, 6 Ru at 2.981", "bader_charge_e": -2.05}, {"element": "Al", "neighbours_ang": "8 Ru at 2.582, 6 Al at 2.981", "bader_charge_e": 2.05}]}, "guest_in_the_crystal_r2SCAN": {"distance_from_the_cut's_middle_ang": 1.07, "neighbours_ang": "4 Ru at 2.656, 4 Ru at 2.669, 2 Al at 2.945, 4 Al at 2.987", "bader_charge_e": 1.48, "expansion_along_the_normal_ang": 0.07, "starts_on_the_coarser_mesh": [{"start": "one of the search's", "ended": "as the one given"}], "structure": {"cell_ang": [[5.962, -4.216, 0.0], [5.962, 4.216, 0.0], [0.0, -2.108, 14.828]], "atoms_ang": ["Ru -0.002 2.108 1.066", "Al -1.490 -0.003 1.059", "Ru -0.003 4.216 3.186", "Al -1.490 2.110 3.186", "Ru 0.001 6.323 5.303", "Al -1.490 4.217 5.301", "Ru -0.003 8.432 7.405", "Al -1.490 6.323 7.409", "Ru -0.004 10.539 9.523", "Al -1.490 8.430 9.524", "Ru 0.038 12.648 11.581", "Al -1.490 10.543 11.651", "Ru 0.040 14.818 13.769", "Ru 2.943 2.107 1.129", "Al 1.489 -0.001 1.083", "Ru 2.985 4.216 3.187", "Al 1.474 2.108 3.207", "Ru 2.984 6.323 5.305", "Al 1.490 4.215 5.297", "Ru 2.980 8.432 7.407", "Al 1.490 6.324 7.413", "Ru 2.984 10.539 9.524", "Al 1.474 8.431 9.503", "Ru 2.983 12.647 11.644", "Al 1.489 10.540 11.627", "Ru 2.941 14.692 13.770", "Al 1.455 12.647 13.769", "Ru 6.000 2.107 1.129", "Al 4.471 0.003 1.061", "Ru 5.958 4.216 3.187", "Al 4.471 2.107 3.202", "Ru 5.958 6.323 5.305", "Al 4.471 4.214 5.296", "Ru 5.963 8.432 7.407", "Al 4.471 6.325 7.414", "Ru 5.959 10.539 9.524", "Al 4.471 8.432 9.508", "Ru 5.960 12.647 11.644", "Al 4.471 10.536 11.649", "Ru 6.002 14.692 13.770", "Al 4.471 12.647 13.769", "Ru 8.945 2.108 1.066", "Al 7.454 -0.001 1.083", "Ru 8.946 4.216 3.186", "Al 7.468 2.108 3.207", "Ru 8.942 6.323 5.303", "Al 7.452 4.215 5.297", "Ru 8.946 8.432 7.405", "Al 7.452 6.324 7.413", "Ru 8.947 10.539 9.523", "Al 7.468 8.431 9.503", "Ru 8.905 12.648 11.581", "Al 7.454 10.540 11.627", "Ru 8.903 14.818 13.769", "Al 7.488 12.647 13.769", "Sc -1.490 12.647 13.769"]}}, "guest_on_a_face_r2SCAN": {"face": "upper", "height_over_the_host's_outermost_atom_ang": 0.2, "neighbours_ang": "4 Ru at 2.680, 2 Ru at 2.746, 2 Al at 2.970, 2 Al at 3.098", "bader_charge_e": 1.45, "moment_muB": -0.02, "work_function_eV": {"upper_face": 4.6, "lower_face": 4.8}, "moment_muB_per_cell": 2.06, "starts_on_the_coarser_mesh": [{"start": "one of the search's", "ended": "as the one given"}], "structure": {"cell_ang": [[5.962, -4.216, 0.0], [5.962, 4.216, 0.0], [0.0, 0.0, 25.1]], "atoms_ang": ["Ru 0.002 2.107 6.243", "Al -1.490 -0.001 6.292", "Ru -0.001 4.215 8.369", "Al -1.490 2.107 8.346", "Ru 0.002 6.323 10.455", "Al -1.490 4.215 10.465", "Ru 0.000 8.431 12.574", "Al -1.490 6.323 12.574", "Ru -0.006 10.539 14.690", "Al -1.490 8.431 14.670", "Ru 0.002 12.647 16.798", "Al -1.490 10.547 16.825", "Ru 0.062 14.823 18.904", "Ru 2.979 2.108 6.243", "Al 1.490 -0.001 6.292", "Ru 2.981 4.215 8.369", "Al 1.491 2.107 8.345", "Ru 2.980 6.323 10.455", "Al 1.491 4.215 10.464", "Ru 2.981 8.431 12.574", "Al 1.491 6.323 12.574", "Ru 2.988 10.539 14.690", "Al 1.494 8.431 14.687", "Ru 2.996 12.647 16.768", "Al 1.491 10.539 16.771", "Ru 2.920 14.686 18.904", "Al 1.469 12.647 18.848", "Ru 5.964 2.108 6.243", "Al 4.472 -0.001 6.290", "Ru 5.963 4.215 8.369", "Al 4.472 2.108 8.346", "Ru 5.964 6.323 10.455", "Al 4.472 4.215 10.464", "Ru 5.962 8.431 12.574", "Al 4.472 6.323 12.574", "Ru 5.956 10.539 14.690", "Al 4.472 8.431 14.692", "Ru 5.948 12.647 16.768", "Al 4.472 10.530 16.825", "Ru 6.024 14.686 18.904", "Al 4.472 12.647 18.894", "Ru 8.941 2.107 6.243", "Al 7.453 -0.001 6.292", "Ru 8.944 4.215 8.369", "Al 7.453 2.107 8.345", "Ru 8.942 6.323 10.455", "Al 7.453 4.215 10.464", "Ru 8.943 8.431 12.574", "Al 7.453 6.323 12.574", "Ru 8.950 10.539 14.690", "Al 7.450 8.431 14.687", "Ru 8.941 12.647 16.798", "Al 7.453 10.539 16.771", "Ru 8.882 14.823 18.904", "Al 7.474 12.647 18.848", "Sc -1.490 12.647 19.103"]}}, "clean_slab_r2SCAN": {"work_function_eV": 4.8, "moment_muB_per_cell": 2.61, "largest_move_from_the_crystal's_sites_ang": 0.04}, "rigid_opening_with_guests_r2SCAN": {"columns": ["opening_ang", "energy_J_per_m2", "traction_GPa", "largest_moment_muB"], "rows": ["0 | 0.0 | 0.02 | –", "0.25 | 0.37 | 26.0 | –", "0.45 | 0.974 | 33.3 | –", "0.54 | 1.273 | 33.6 | 0.3", "0.65 | 1.64 | 33.1 | 0.36", "0.9 | 2.417 | 28.6 | 0.4", "1.4 | 3.537 | 16.7 | 0.39", "2.2 | 4.371 | 5.9 | 0.38", "apart | 4.762 | – | 0.37"]}, "rigid_opening_clean_r2SCAN": {"columns": ["opening_ang", "energy_J_per_m2", "traction_GPa", "largest_moment_muB"], "rows": ["0 | 0.0 | 0.04 | –", "0.25 | 0.389 | 27.1 | –", "0.45 | 1.019 | 34.6 | –", "0.53 | 1.299 | 35.3 | –", "0.65 | 1.712 | 34.2 | 0.27", "0.9 | 2.511 | 29.4 | 0.34", "1.4 | 3.653 | 16.9 | 0.35", "2.2 | 4.492 | 5.88 | 0.33", "apart | 4.876 | – | 0.32"]}, "notes_on_the_results": {"doubts": ["From either of two starts, a single point for PBEsol's value kept under half the moments of the state that it repeats, so it may be another magnetic state's.", "From either of two starts, a single point for RPBE's value kept under half the moments of the state that it repeats, so it may be another magnetic state's.", "r²SCAN gave the host's atoms at the faces moments of up to 0.37 μB, though the crystal isn't a magnet. It tends to overstate metals' magnetism."]}, "run_times": ["r²SCAN relaxation of the crystal, in VASP (2 atoms): 242 s on 16 vCPUs (AMD EPYC).", "a search of cuts and their faces on the learned potential PET-MAD (14 atoms): 96 s on 16 vCPUs (AMD EPYC).", "r²SCAN relaxation of a slab, in VASP, 2 runs (14 atoms): 678 to 755 s each on 16 vCPUs (AMD EPYC, Intel Xeon).", "r²SCAN relaxation of a slab, from a shake, in VASP (14 atoms): 1,520 s on 16 vCPUs (AMD EPYC).", "a search of faces in a wider cell on the learned potential PET-MAD (56 atoms): 302 s on 16 vCPUs (AMD EPYC).", "r²SCAN relaxation of a slab, in VASP, 3 runs (56 atoms): 4,438 to 15,554 s each on 32 vCPUs (AMD EPYC, Intel Xeon).", "r²SCAN relaxation of a slab, from a shake, in VASP (56 atoms): 13,866 s on 32 vCPUs (AMD EPYC).", "a search of a guest's sites on the learned potential PET-MAD (56 atoms): 65 s on 16 vCPUs (Intel Xeon).", "r²SCAN single point of the closed cell, in VASP, 3 runs (56 atoms): 1,090 to 2,026 s each on 32 vCPUs (AMD EPYC).", "r²SCAN single point of a slab, in VASP, 5 runs (56 atoms): 4,129 to 11,036 s each on 32 vCPUs (AMD EPYC, Intel Xeon).", "r²SCAN single point of a partly opened cut, in VASP, 14 runs (56 atoms): 2,269 to 10,172 s each on 32 vCPUs (AMD EPYC, Intel Xeon).", "PBEsol relaxation of the crystal, in VASP (2 atoms): 28 s on 16 vCPUs (AMD EPYC).", "PBEsol single point of the closed cell, in VASP, 2 runs (56 atoms): 920 to 1,789 s each on 32 vCPUs (AMD EPYC).", "PBEsol single point of a slab, in VASP, 8 runs (56 atoms): 2,849 to 8,051 s each on 32 vCPUs (AMD EPYC, Intel Xeon).", "PBEsol single point of a partly opened cut, in VASP, 3 runs (56 atoms): 1,486 to 5,385 s each on 32 vCPUs (AMD EPYC).", "RPBE relaxation of the crystal, in VASP (2 atoms): 31 s on 16 vCPUs (AMD EPYC).", "RPBE single point of the closed cell, in VASP, 2 runs (56 atoms): 760 to 1,765 s each on 32 vCPUs (AMD EPYC, Intel Xeon).", "RPBE single point of a slab, in VASP, 8 runs (56 atoms): 4,161 to 9,803 s each on 32 vCPUs (AMD EPYC, Intel Xeon).", "RPBE single point of a partly opened cut, in VASP, 3 runs (56 atoms): 1,496 to 6,883 s each on 32 vCPUs (AMD EPYC, Intel Xeon).", "r²SCAN+rVV10 single point of the closed cell, in VASP, 2 runs (56 atoms): 1,974 to 2,225 s each on 32 vCPUs (AMD EPYC, Intel Xeon).", "r²SCAN+rVV10 single point of a slab, in VASP, 5 runs (56 atoms): 3,779 to 9,257 s each on 32 vCPUs (AMD EPYC, Intel Xeon).", "r²SCAN+rVV10 single point of a partly opened cut, in VASP, 2 runs (56 atoms): 1,692 to 5,618 s each on 32 vCPUs (AMD EPYC, Intel Xeon).", "r²SCAN relaxation of the crystal with its guest, in VASP (56 atoms): 3,430 s on 32 vCPUs (AMD EPYC).", "r²SCAN trial of moments, in VASP (56 atoms): 2,283 s on 32 vCPUs (AMD EPYC)."]}